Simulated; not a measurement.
{"series": "Adsorption of Zr(NMe2)4 on the hydroxylated (100) faces of Si and Ge", "what_changes": "the share of Ge", "about": "These values are gathered from the members' own records, and the series may have further members that aren't given here. A pair of members is compared in the methods that have both. The methods disagree on it if two put it in opposite orders, each by more than any stated margin, and it's otherwise too close to tell if one is within that margin. Signs are counted likewise. A percentage is null where the mean size is within the margin. Agreement between methods doesn't show that they're right.", "quantities": [{"quantity": "adsorption energy, in eV", "methods_and_checks": ["Plane-wave PAW DFT, with one adsorbate in a periodic slab's cell. A learned potential proposed the poses, r²SCAN+rVV10 relaxed the best, and the other functionals took its lowest structure, which they relaxed again on metals and left as it was elsewhere, so another form may be lower in them. Each value is for the lowest structure found in which the adsorbate stays whole, counted from the clean slab and the free adsorbate, and is negative for binding. A member that reacted in every start, or in effect in its lowest structure, is missing. Reactions weren't searched for and no barrier was calculated, so a member with no remark on a lower product may be only metastable too. Members can also differ in their cell, as each one's coverage shows, and unlike surfaces in their slab's thickness and in how fully they're ended."], "members": [{"member": "Si(100)-(2×1), with one OH and one H on each dimer, and every OH on the same side of the row", "note": "0.8 per nm²; Zr bonded to the surface's O at 2.23 Å, hydrogen-bonded; counted from a metastable form of the clean slab; the search also met a lower product of a reaction, at -3.42 eV in r²SCAN+rVV10; its class is unchecked against measurements", "r²SCAN+rVV10": -1.13, "rev-vdW-DF2": -0.94, "RPBE-D3": -0.76, "HSE06-D3": -1.18, "ωB97M-V": -1.24}, {"member": "Si₀.₅Ge₀.₅(100), with OH on each dimer's Si and H on its Ge, on alternate sides of the row", "note": "0.8 per nm²; Zr bonded to the surface's O at 2.23 Å; the search also met a lower product of a reaction, at -2.43 eV in r²SCAN+rVV10; its class is unchecked against measurements", "r²SCAN+rVV10": -1.25, "rev-vdW-DF2": -1.1, "RPBE-D3": -0.94, "HSE06-D3": -1.31, "ωB97M-V": -1.38}, {"member": "Ge(100)-(2×1), with one OH and one H on each dimer, and every OH on the same side of the row", "note": "0.8 per nm²; Zr bonded to the surface's O at 2.40 Å, hydrogen-bonded; the search also met a lower product of a reaction, at -2.68 eV in r²SCAN+rVV10; its class is unchecked against measurements", "r²SCAN+rVV10": -1.35, "rev-vdW-DF2": -1.16, "RPBE-D3": -1.14, "HSE06-D3": -1.35, "ωB97M-V": -1.38}], "agreement": {"margin": 0.05, "all methods": {"on_each_member's_sign": {"agree": 3, "disagree": 0}, "on_each_pair's_order": {"agree": 2, "disagree": 0, "too_close_to_tell": 1}}, "rev-vdW-DF2 against r²SCAN+rVV10": {"on_each_member's_sign": {"agree": 3, "disagree": 0}, "on_each_pair's_order": {"agree": 3, "disagree": 0}, "mean_difference": 0.177, "mean_absolute_difference_as_percent_of_the_mean_size": 14.2, "mean_absolute_difference_in_changes_between_members_as_percent_of_their_mean_size": 18.2}, "RPBE-D3 against r²SCAN+rVV10": {"on_each_member's_sign": {"agree": 3, "disagree": 0}, "on_each_pair's_order": {"agree": 3, "disagree": 0}, "mean_difference": 0.297, "mean_absolute_difference_as_percent_of_the_mean_size": 23.9, "mean_absolute_difference_in_changes_between_members_as_percent_of_their_mean_size": 72.7}, "HSE06-D3 against r²SCAN+rVV10": {"on_each_member's_sign": {"agree": 3, "disagree": 0}, "on_each_pair's_order": {"agree": 2, "disagree": 0, "too_close_to_tell": 1}, "mean_difference": -0.0367, "mean_absolute_difference_as_percent_of_the_mean_size": 2.9, "mean_absolute_difference_in_changes_between_members_as_percent_of_their_mean_size": 27.3}, "ωB97M-V against r²SCAN+rVV10": {"on_each_member's_sign": {"agree": 3, "disagree": 0}, "on_each_pair's_order": {"agree": 2, "disagree": 0, "too_close_to_tell": 1}, "mean_difference": -0.09, "mean_absolute_difference_as_percent_of_the_mean_size": 7.2, "mean_absolute_difference_in_changes_between_members_as_percent_of_their_mean_size": 45.5}}}]}